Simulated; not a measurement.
{"step": "Pt(acac)* + H* → Pt* + Hacac*", "abbreviations": {"Hacac": "acetylacetone (enol), C5H8O2", "acac": "acetylacetonate, C5H7O2"}, "face": "PtSi(011)", "method": "r²SCAN+rVV10 single points in two plane-wave PAW programs, our DFT code and VASP 6.6.1 (at 600 eV, mostly on its GW or hard potentials, with real-space projectors and from a rough start in RPBE), on a saddle and the minima on its two sides, as rev-vdW-DF2 made them from a learned potential's path. They share the slab of 96 atoms, the k-mesh and the smearing. Both values are without spin, so that they can be compared. rev-vdW-DF2 found no moment at the saddle, though r²SCAN may have a lower, magnetic state. The minima needn't be the lowest states of the reactants and products, and a star marks what is adsorbed. This tests the programs, and says nothing of the functional's own error.", "bonded": {"before": "Pt to 4 Pt and 2 Si; O to 1 Si; H to 1 Si", "top": "Pt to 4 Pt and 2 Si; O to 1 Si; H to 1 Si", "after": "Pt to 4 Pt and 2 Si; O to 1 Si"}, "top_above_the_minimum_before_it_eV": {"our DFT code": 1.5, "VASP": 1.493, "difference": "0.007 eV, 0.5% of their mean size"}, "top_above_the_minimum_after_it_eV": {"our DFT code": 0.276, "VASP": 0.276, "difference": "0.000 eV, 0.0% of their mean size"}, "run_times": ["r²SCAN+rVV10 single point on a slab in our DFT code, with a search for lower electronic states, 3 runs (112 atoms): 217 to 325 s each on 16 vCPUs (AMD EPYC)."]}